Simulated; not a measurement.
{"formula": "KFePd3O8", "space_group": "Cm", "property": "magnetic ground state among collinear orders", "method": {"name": "r²SCAN", "program": "dft", "known_error": "On insulators without a U in our tests, it told rightly whether a magnet has a net moment or is an antiferromagnet in 124 of 135, missed measured ordered moments by 0.4 μB on average, and gave an order to 9 of 22 that really have none. Its competing phases and elements may have used any of our builds. Put on one zero, their energies agreed within 0.13 meV per atom in nine of ten, but about one magnetic run in fifty ended in another state."}, "notes": ["The moments are spins alone, and a site's is that within a sphere whose radius is about 0.4 of its atom's shortest bond.", "A label such as O2 counts that element's sites, in the structure's order."], "caution": "Some of these results are doubtful; see the notes after them.", "structure": {"cell": {"a": 13.875, "b": 3.061, "c": 9.614, "beta": 131.64}, "sites": [["K", "2a", 0, 0, 0], ["Fe", "2a", 0.3352, 0, 0.1847], ["Pd", "2a", 0.1363, 0, 0.4648], ["Pd", "2a", 0.6585, 0, 0.8148], ["Pd", "2a", 0.851, 0, 0.5296], ["O", "2a", 0.0395, 0, 0.7425], ["O", "2a", 0.2837, 0, 0.9216], ["O", "2a", 0.3489, 0, 0.3963], ["O", "2a", 0.3359, 0, 0.6546], ["O", "2a", 0.6566, 0, 0.3469], ["O", "2a", 0.6105, 0, 0.5679], ["O", "2a", 0.7067, 0, 0.0604], ["O", "2a", 0.9489, 0, 0.2571]], "relaxed_in": "r²SCAN", "starting_structure": "a guess, made by putting other elements into another crystal's structure, and relaxing or resizing it with learned potentials"}, "values": {"magnetic_order": "antiferromagnetic", "kind_of_order_is_decided_in_this_method": true, "net_moment_μB_per_formula_unit": 0.0, "site_moments_μB": {"Fe": [3.69, -3.69], "O2": [0.1, -0.1], "O3": [0.06, -0.06], "O4": [0.06, -0.06]}, "list_of_orders": [{"order": "the ground state's order (spins opposed in all of the Fe–Fe pairs at 3.06 Å, half at 7.10 Å and half at 7.39 Å)", "energy_meV_per_magnetic_atom": -65}, {"order": "spins opposed in half of the Fe–Fe pairs at 3.06 Å, 3/4 at 7.10 Å and 3/4 at 7.39 Å", "energy_meV_per_magnetic_atom": -37}, {"order": "spins opposed in half of the Fe–Fe pairs at 3.06 Å, 1/4 at 7.10 Å and 1/4 at 7.39 Å", "energy_meV_per_magnetic_atom": -37}, {"order": "spins opposed in none of the Fe–Fe pairs at 3.06 Å, all at 7.10 Å and none at 7.39 Å", "energy_meV_per_magnetic_atom": -0.1}, {"order": "parallel spins", "energy_meV_per_magnetic_atom": 0}]}, "ground_state": {"method": "r²SCAN", "program": "dft", "energy_above_hull_meV_per_atom": 0}, "notes_on_the_results": {"notes": ["By their coarse meshes of k-points, the list's energies can be several meV off.", "The crystal's relaxation moved far from the starting structure.", "Spins are opposed in all of the Fe–Fe pairs at 3.06 Å. The spins form alternating (110) layers, 2.9 Å apart.", "This is the lowest state found from eight collinear starts. The list's distances and energies, per Fe, are from rougher runs with fewer k-points, on the structure relaxed from parallel spins. With the two compared states relaxed and with the full k-points, this state lies 74 meV per Fe below parallel spins. The list leaves out further states, from +0.2 up.", "Without a U, the gap in r²SCAN of a compound with moments on an open d shell can be several times too narrow."]}}